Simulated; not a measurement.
{"formula": "K2La2IrO7", "space_group": "R-3c", "property": "effective masses", "method": {"name": "r²SCAN without spin–orbit coupling or phonons, as the bare bands' conductivity masses, averaged over each edge's carriers at 300 K", "program": "The DFT code and BoltzTraP2 26.3.1"}, "notes": ["A carrier's mass is the harmonic mean over directions.", "The distance to the next band is the least at one k-point, among the states within 0.1 eV of the edge.", "The masses are averaged over magnetic domains.", "Spin–orbit coupling on its heavy atoms can change the masses markedly.", "The moments are held in their order, which a real crystal may have lost at 300 K. Another order, even of nearly the same energy, can halve or double a heavy mass.", "Values are capped at 50 mₑ. A heavier mass is only rough, and the interpolation's noise can make it far too light.", "The remaining notes are on the crystal's structure and ground state.", "With spin–orbit coupling a gap in r²SCAN is usually too narrow, so it needn't be nearer the real one than the gap without.", "The magnetic orders were compared without spin–orbit coupling, which is strong on Ir, and can change which is lowest.", "r²SCAN can choose the wrong magnetic order, or give one to a crystal that really has none."], "caution": "Some of these results are doubtful; see the notes after them.", "values": {"electron_mass_mₑ": 7.8, "electron_masses_by_direction_mₑ": {"in the ab plane": 5.2, "along c": "over 50"}, "electron_density_of_states_mass_mₑ": 11, "effective_density_of_conduction_states_at_300_K_per_cm3": 9.2e+20, "distance_to_the_next_conduction_band_of_its_spin_eV": 0.0, "hole_mass_mₑ": 8.7, "hole_masses_by_direction_mₑ": {"in the ab plane": 6.0, "along c": "over 50"}, "hole_density_of_states_mass_mₑ": 12, "effective_density_of_valence_states_at_300_K_per_cm3": 1e+21, "distance_to_the_next_valence_band_of_its_spin_eV": 0.0}, "structure": {"cell": {"a": 5.718, "c": 38.526}, "sites": [["K", "12c", 0, 0, 0.087], ["La", "12c", 0, 0, 0.1915], ["Ir", "6b", 0, 0, 0], ["O", "6a", 0, 0, 0.25], ["O", "36f", 0.0159, 0.4417, 0.1941]], "relaxed_in": "r²SCAN", "starting_structure": "a guess, made by putting other elements into another crystal's structure, and relaxing or resizing it with learned potentials"}, "ground_state": {"method": "r²SCAN", "program": "dft", "energy_above_hull_meV_per_atom": 0, "magnetic_order": "antiferromagnetic"}, "notes_on_the_results": {"notes": ["Electrons: 5.23 mₑ in the ab plane and 320 along c, with a harmonic mean of 7.78. Their density-of-states mass, with all bands and valleys, is 11.0 mₑ. At the edge's own wavevector, the next band of its spin lies 0.01 eV higher. Among the states within 0.1 eV of the edge, that vertical distance falls to zero.", "Holes: 6.04 mₑ in the ab plane and 68 along c, with a harmonic mean of 8.68. Their density-of-states mass, with all bands and valleys, is 11.9 mₑ. At the edge's own wavevector, the next band of its spin lies 0.03 eV lower. Among the states within 0.1 eV of the edge, that vertical distance falls to zero.", "The gap of these bands, 1.06 eV, is well under HSE06's, 2.20, so their edges may be other states than the real ones, or have other shapes.", "The magnetic cell is twice as large as the crystal's primitive cell. That folds the bands, so the next band can be the same one, brought from another wavevector.", "The remaining notes are on the crystal's structure and ground state.", "The ground state's band edges weren't searched for again with spin–orbit coupling, so its gap with that may be too wide.", "Without a U, the gap in r²SCAN of a compound with moments on an open d shell can be several times too narrow."], "on_the_method": {"known_error": "We have no test on magnets or on bands as narrow as its electrons' and holes', whose masses depend strongly on the functional, and whose real carriers often hop as small polarons."}}, "run_times": {"this_property": ["r²SCAN single point with band energies, 7 runs (48 atoms, 72 k-points, spin-polarised): from 94 s (bands at 28 k-points) to 5.7 min (bands at 160 k-points) on 16 vCPUs, summing to 29 min.", "BoltzTraP2, band interpolation and Boltzmann transport (48 atoms, 30 bands, 176 irreducible k-points): 6 s on 4 vCPUs (AMD EPYC).", "Together these used 7.7 vCPU-hours."]}}